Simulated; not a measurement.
{"material": "amorphous Si₇₅Al₁₃Ta₁₂ oxide", "family": "silicate, aluminate and oxynitride glasses", "design": {"Al": 13, "Mg": 0, "Sr": 0, "La": 0, "Y": 0, "Sc": 0, "Ta": 12, "Ti": 0, "nitrogen": 0}, "nominal_atomic_percent": {"Si": 25.04, "Al": 4.34, "Ta": 4.01, "O": 66.61}, "method": "One small cell of this glass, which a learned potential quenched from the melt. r²SCAN in the DFT code relaxed the atoms without spin, in a cell whose volume the potential had set, and HSE06 was run on the result. A gap lies between a cell's highest filled and lowest empty levels at Γ, so tail and defect states count. The formation energy is from the elements' crystals and O₂ and N₂ molecules, with no correction. The quench is many orders of magnitude faster than any real melt's, and the glass has no hydrogen or pores, so a deposited film may be denser or lighter. This composition may crystallise or unmix when it is really melted.", "check_against_measurements": "None of these values has been checked against measurements.", "atoms_in_the_cell": {"Al": 4, "O": 54, "Si": 19, "Ta": 4}, "shows_crystalline_order": false, "formation_energy_ev_per_atom": -2.901, "r2scan_gap_ev": 3.665, "hse06_gap_ev": 4.895, "relaxation": {"converged": true, "steps": 7, "energy_change_ev": -0.183, "largest_force_left_ev_per_angstrom": 0.037}, "structure_from_the_learned_potential": {"cubic_cell_side_angstrom": 10.764, "positions_angstrom": {"Al": [[5.214, 5.288, 7.028], [6.351, 10.659, 6.187], [10.492, 8.135, 10.371], [2.754, 6.81, 5.937]], "O": [[0.739, 9.03, 0.696], [4.241, 5.904, 5.397], [6.51, 3.696, 1.005], [2.835, 8.524, 5.48], [3.428, 9.571, 9.455], [8.326, 2.307, 6.921], [2.475, 0.363, 5.17], [7.19, 9.705, 4.925], [4.996, 2.716, 9.102], [1.826, 5.0, 0.687], [1.555, 9.985, 7.529], [5.87, 5.162, 3.3], [8.156, 8.164, 2.788], [3.236, 1.987, 7.17], [3.747, 4.564, 7.601], [10.065, 1.204, 1.004], [0.755, 1.54, 6.942], [2.235, 2.022, 2.796], [6.316, 4.075, 6.596], [2.648, 3.286, 9.596], [6.595, 10.173, 2.408], [4.485, 10.296, 0.968], [9.02, 10.673, 3.148], [8.846, 1.647, 9.41], [1.809, 9.404, 3.148], [5.252, 8.085, 10.317], [2.908, 7.323, 7.78], [1.656, 2.925, 5.107], [0.556, 0.756, 9.488], [1.174, 6.984, 2.408], [7.737, 3.515, 4.59], [4.775, 9.92, 6.8], [7.139, 6.424, 10.691], [4.085, 3.501, 4.032], [0.957, 4.384, 3.062], [6.185, 1.544, 5.59], [8.827, 8.659, 10.749], [0.415, 7.766, 8.8], [0.103, 3.248, 10.287], [8.491, 5.429, 2.261], [1.165, 6.336, 6.452], [4.298, 9.803, 3.675], [4.753, 5.485, 10.365], [10.088, 6.591, 0.457], [5.825, 6.453, 8.204], [3.108, 8.144, 1.076], [3.848, 3.286, 1.357], [8.163, 2.337, 2.316], [3.255, 5.694, 2.942], [10.488, 2.035, 3.476], [7.124, 0.113, 7.751], [1.204, 5.297, 8.91], [4.877, 1.378, 2.745], [9.666, 10.724, 7.595]], "Si": [[3.761, 2.512, 2.781], [7.766, 9.649, 3.414], [1.383, 4.225, 10.102], [4.395, 5.096, 3.913], [1.671, 8.427, 1.832], [5.793, 6.657, 9.805], [9.412, 1.33, 2.483], [5.062, 10.575, 2.458], [1.08, 2.86, 3.597], [7.095, 2.824, 5.946], [4.056, 9.014, 0.092], [1.272, 6.648, 8.051], [3.615, 3.121, 8.257], [0.422, 0.321, 7.932], [10.245, 1.724, 10.261], [2.827, 9.751, 4.358], [8.428, 1.011, 7.935], [1.78, 5.504, 2.227], [2.073, 1.696, 6.05]], "Ta": [[8.452, 7.163, 1.112], [3.267, 9.263, 7.615], [7.428, 4.058, 2.789], [5.006, 3.69, 10.748]]}}, "structure_relaxed_by_dft": {"cubic_cell_side_angstrom": 10.764, "positions_angstrom": {"Al": [[5.219, 5.281, 7.034], [6.366, 10.645, 6.197], [10.485, 8.082, 10.371], [2.743, 6.84, 5.916]], "O": [[0.715, 8.99, 0.701], [4.214, 5.893, 5.401], [6.487, 3.696, 0.965], [2.833, 8.55, 5.467], [3.423, 9.541, 9.475], [8.313, 2.304, 6.923], [2.472, 0.377, 5.183], [7.209, 9.693, 4.935], [5.007, 2.743, 9.14], [1.834, 5.038, 0.658], [1.573, 10.036, 7.546], [5.855, 5.157, 3.297], [8.191, 8.189, 2.751], [3.262, 1.998, 7.167], [3.756, 4.558, 7.611], [10.1, 1.164, 1.0], [0.758, 1.586, 6.95], [2.249, 1.961, 2.824], [6.288, 4.058, 6.576], [2.65, 3.285, 9.6], [6.586, 10.144, 2.418], [4.488, 10.316, 0.966], [8.999, 10.69, 3.146], [8.86, 1.649, 9.409], [1.784, 9.413, 3.147], [5.27, 8.087, 10.35], [2.913, 7.333, 7.749], [1.67, 2.939, 5.102], [0.569, 0.785, 9.482], [1.185, 6.979, 2.428], [7.722, 3.518, 4.573], [4.77, 9.913, 6.828], [7.151, 6.401, 10.642], [4.072, 3.482, 4.053], [0.979, 4.342, 3.017], [6.194, 1.524, 5.585], [8.824, 8.616, 10.737], [0.424, 7.751, 8.794], [0.106, 3.253, 10.313], [8.48, 5.393, 2.288], [1.168, 6.322, 6.436], [4.268, 9.865, 3.663], [4.739, 5.505, 10.358], [10.088, 6.562, 0.493], [5.797, 6.475, 8.195], [3.111, 8.162, 1.102], [3.797, 3.317, 1.4], [8.2, 2.356, 2.26], [3.248, 5.686, 2.951], [10.492, 2.022, 3.477], [7.129, 0.11, 7.762], [1.19, 5.281, 8.89], [4.926, 1.415, 2.712], [9.671, 10.739, 7.599]], "Si": [[3.764, 2.498, 2.8], [7.773, 9.637, 3.422], [1.379, 4.222, 10.092], [4.388, 5.075, 3.92], [1.659, 8.428, 1.838], [5.798, 6.662, 9.797], [9.417, 1.325, 2.465], [5.075, 10.592, 2.455], [1.089, 2.833, 3.592], [7.097, 2.815, 5.935], [4.069, 9.012, 0.12], [1.256, 6.631, 8.026], [3.639, 3.121, 8.276], [0.419, 0.363, 7.93], [10.246, 1.729, 10.267], [2.805, 9.773, 4.346], [8.424, 1.017, 7.937], [1.781, 5.497, 2.215], [2.085, 1.716, 6.062]], "Ta": [[8.445, 7.167, 1.091], [3.265, 9.271, 7.641], [7.42, 4.033, 2.78], [4.961, 3.724, 0.02]]}}, "run_times": ["a learned potential's quench at 7 K/ps in LAMMPS, 4 melts to a run, 4 runs (399 to 401 atoms): 3,500 to 3,933 s each on 4 vCPUs (AMD EPYC).", "a learned potential's quench of 6 small cells in LAMMPS (78 atoms): 215 s on 4 vCPUs (AMD EPYC).", "r²SCAN relaxation, 6 runs (78 to 83 atoms): 43 to 97 s each on 16 vCPUs (AMD EPYC, Intel Xeon).", "r²SCAN single point, 6 runs (78 to 83 atoms): 6 to 18 s each on 16 vCPUs (AMD EPYC, Intel Xeon).", "HSE06 single point, 6 runs (78 to 83 atoms): 14 to 48 s each on 16 vCPUs (AMD EPYC, Intel Xeon)."]}